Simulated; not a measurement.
{"material": "F-43m InP(110) on P6₃mc InN(11-20)", "family": "junctions of semiconductors and insulators", "design": {"substrate": "InN", "film": "InP", "fit": 1}, "method": "One abrupt interface between two stoichiometric slabs in vacuum, at 0 K, with the film strained to the substrate. Each crystal was relaxed beforehand in r²SCAN+rVV10 in VASP. The learned potential PET-MAD ranked its faces and endings, and with D3 chose the arrangement, and but for a ferromagnet set the film's thinning and inner displacements and each slab's far face, which DFT holds as they are. r²SCAN+rVV10 in our DFT code (PAW, 480 eV, dipole correction) relaxed up to 6 Å on each side of the interface, and the same atoms of each slab alone, for up to three pairs of endings. The values are those of the pair with the highest work of separation less what its two cuts cost in the potential. Band edges are those of the unstrained bulk crystals in HSE06, plus any spin–orbit shift from r²SCAN in VASP, lined up by the atoms' potentials in each slab's middle, and followed to the interface along any field there.", "check_against_measurements": {"summary": "The valence offsets were compared with published measurements on 103 pairs, whatever face was measured, and the conduction offsets on 40, many of them derived from measured gaps. They were 0.91 and 0.93 eV off (root mean square). Half of the valence offsets were within 0.38 eV, but 19 missed by over 1 eV, and the worst by 3.9 eV. Sorted afterwards, those with a face that is said to be made neutral by a partly filled plane, or with a warning of a field, did no better than predicting no change, and those with a gap of over 6 eV were about 1.2 eV off. The work and the dipole are unchecked. About a fifth of the library was added after this comparison: most of its magnets, ordered alloys and semimetals, every crystal of over 24 atoms, and those with Pr, Nd or a noble gas.", "properties": {"valence offset": {"bar": "missed, with a mean error in a change of 0.92 eV, against a bar of 0.35 and 1.76 for predicting no change", "least_change_taken_as_resolved": "0.95 eV"}, "conduction offset": {"bar": "missed, with a mean error in a change of 0.70 eV, against a bar of 0.35 and 1.42 for predicting no change", "least_change_taken_as_resolved": "0.95 eV"}}}, "known_limit": "Our DFT code often warns that a k-mesh, which is shifted off Γ, lacks the crystal's symmetry. For 107 bulk crystals with that warning, the HSE06 gaps were within 0.1 eV of VASP's. Its effect on the slabs is untested.", "warnings": ["Nothing tests whether the two crystals would react, or whether this interface could be grown. Other faces, endings or oxygen contents can give very different values."], "caution": "Some of these results are doubtful; see the notes after them.", "substrate": {"formula": "InN", "space_group": "P6_3mc", "lattice_lengths_A": [3.54, 3.54, 5.723], "face": "(11-20)", "cells_in_the_ending": 1, "outer_planes_before_relaxing": "In₂N₂, In₂N₂ at 1.8 Å", "hse06_gap_eV": 0.68, "spin_orbit_coupling_included": true, "bare_ionisation_energy_eV": 5.96, "bare_electron_affinity_eV": 5.27}, "film": {"formula": "InP", "space_group": "F-43m", "lattice_lengths_A": [5.886, 5.886, 5.886], "face": "(110)", "cells_in_the_ending": 1, "outer_planes_before_relaxing": "InP, InP at 2.1 Å", "hse06_gap_eV": 1.38, "spin_orbit_coupling_included": true, "bare_ionisation_energy_eV": 5.55, "bare_electron_affinity_eV": 4.17}, "fit": "3 cells of InP(110) on 2 of InN(11-20), with [001] along [0001], in 70.2 Å² and 170 atoms; the film is strained by −1.8% and −2.8% in the plane and +2.0% along its normal", "values": {"valence_offset_eV": 0.85, "conduction_offset_eV": 1.55, "work_of_separation_J_per_m2": 1.19, "shortest_distance_across_A": 1.73, "interface_dipole_eV": 0.44, "alignment": "a broken gap (type III), with the lower conduction edge in InN and the higher valence edge in InP"}, "standard_errors": {"valence_offset_eV": 0.2, "conduction_offset_eV": 0.2}, "definitions": {"valence_offset_eV": "The film's valence edge less the substrate's.", "conduction_offset_eV": "The film's conduction edge less the substrate's.", "work_of_separation_J_per_m2": "The energy to part the interface into two relaxed slabs, with the film still strained.", "shortest_distance_across_A": "The shortest distance between an atom of the substrate and one of the film.", "interface_dipole_eV": "How far joining raises the film's levels against the substrate's, from where a common vacuum level puts them.", "standard_errors": "Rough allowances for tied endings, a field in a slab or charge in r²SCAN's bands. They aren't statistical, and leave out the method's own error."}, "search": ["the learned potential PET-MAD, with D3's dispersion, relaxed 32 placings, and has a work of separation of 1.21 J/m² for this one", "InN ends, before relaxing and in one cell of its face, in In₂N₂, In₂N₂ at 1.8 Å", "InP ends, before relaxing and in one cell of its face, in InP, InP at 2.1 Å"], "other_endings": [], "bonding": "shortest distance across 1.73 Å (P–N, the film's atom first); contacts within 1.17 times their covalent radii and 0.7 Å of both atoms' shortest: P–N 1.4 per nm² at 1.73 Å, In–N 4.3 per nm² at 2.21–2.31 Å, P–In 2.8 per nm² at 2.50–2.53 Å, In–In 1.4 per nm² at 2.84 Å", "structure": {"cell_A": [[5.723, 0.0, 0.0], [0.0, 12.264, 0.0], [0.0, 0.0, 60.48]], "symbols": "In In N N In In N N In In N N In In N N In In N N In In N N In In N N In In N N In In N N In In N N In In N N In In N N In In N N In In N N In In N N In In N N In In N N In In N N In In N N In In N N In In N N In In N N In In N N In In N N In In N N In In N N In P In P In P In P In P In P In P In P In P In P In P In P In P In P In P In P In P In P In P In P In P In P In P In P In P In P In P In P In P In P In P In P In P", "substrate_atoms": 104, "positions_from_the_learned_potential_A": [[5.6, 3.88, 8.15], [2.74, 2.25, 8.15], [3.57, 4.13, 7.9], [0.71, 2.0, 7.9], [0.01, 0.99, 9.65], [2.87, 5.14, 9.66], [3.57, 1.03, 9.7], [0.71, 5.1, 9.7], [0.0, 4.08, 11.49], [2.87, 2.05, 11.49], [3.56, 4.1, 11.46], [0.7, 2.03, 11.45], [0.01, 1.02, 13.23], [2.87, 5.11, 13.23], [3.57, 1.02, 13.23], [0.7, 5.11, 13.23], [0.01, 4.09, 15.0], [2.87, 2.04, 15.0], [3.57, 4.09, 15.0], [0.7, 2.04, 15.0], [0.01, 1.02, 16.77], [2.87, 5.11, 16.77], [3.57, 1.02, 16.77], [0.7, 5.11, 16.77], [0.01, 4.09, 18.54], [2.87, 2.04, 18.54], [3.57, 4.09, 18.54], [0.7, 2.04, 18.54], [0.01, 1.02, 20.31], [2.87, 5.11, 20.31], [3.57, 1.02, 20.31], [0.7, 5.11, 20.31], [0.01, 4.09, 22.09], [2.87, 2.04, 22.09], [3.57, 4.09, 22.09], [0.7, 2.04, 22.09], [0.01, 1.02, 23.86], [2.87, 5.11, 23.86], [3.57, 1.02, 23.86], [0.7, 5.11, 23.86], [0.01, 4.11, 25.62], [2.86, 2.03, 25.55], [3.56, 4.07, 25.65], [0.7, 2.06, 25.62], [0.02, 1.01, 27.36], [2.87, 5.21, 27.32], [3.58, 0.95, 27.36], [0.71, 5.17, 27.43], [5.68, 4.13, 29.16], [2.87, 2.34, 28.72], [3.53, 4.27, 29.18], [0.79, 2.12, 29.01], [5.6, 10.01, 8.15], [2.74, 8.38, 8.15], [3.57, 10.26, 7.9], [0.71, 8.13, 7.9], [0.01, 7.13, 9.65], [2.87, 11.27, 9.66], [3.57, 7.16, 9.7], [0.71, 11.23, 9.7], [0.0, 10.21, 11.49], [2.87, 8.19, 11.49], [3.56, 10.23, 11.46], [0.7, 8.16, 11.45], [0.01, 7.15, 13.23], [2.87, 11.24, 13.23], [3.57, 7.15, 13.23], [0.7, 11.24, 13.23], [0.01, 10.22, 15.0], [2.87, 8.18, 15.0], [3.57, 10.22, 15.0], [0.7, 8.18, 15.0], [0.01, 7.15, 16.77], [2.87, 11.24, 16.77], [3.57, 7.15, 16.77], [0.7, 11.24, 16.77], [0.01, 10.22, 18.54], [2.87, 8.18, 18.54], [3.57, 10.22, 18.54], [0.7, 8.18, 18.54], [0.01, 7.15, 20.31], [2.87, 11.24, 20.31], [3.57, 7.15, 20.31], [0.7, 11.24, 20.31], [0.01, 10.22, 22.09], [2.87, 8.18, 22.09], [3.57, 10.22, 22.09], [0.7, 8.18, 22.09], [0.01, 7.15, 23.86], [2.87, 11.24, 23.86], [3.57, 7.15, 23.86], [0.7, 11.24, 23.86], [5.69, 10.24, 25.6], [2.88, 8.23, 25.58], [3.53, 10.27, 25.68], [0.71, 8.21, 25.63], [0.07, 7.2, 27.38], [2.75, 11.17, 27.49], [3.61, 7.19, 27.31], [0.6, 11.22, 27.43], [5.43, 10.48, 29.22], [3.47, 7.93, 29.3], [3.32, 10.1, 29.29], [0.04, 8.27, 29.38], [1.71, 9.9, 51.91], [0.45, 11.94, 52.58], [4.98, 11.94, 50.3], [3.51, 9.9, 50.18], [2.1, 9.9, 48.06], [0.62, 11.94, 48.12], [4.99, 11.94, 45.98], [3.52, 9.89, 45.98], [2.12, 9.89, 43.85], [0.66, 11.94, 43.85], [4.99, 11.94, 41.73], [3.52, 9.89, 41.73], [2.12, 9.89, 39.61], [0.66, 11.94, 39.61], [4.99, 11.94, 37.49], [3.52, 9.89, 37.49], [2.11, 9.85, 35.39], [0.7, 11.95, 35.4], [4.86, 11.94, 33.43], [3.63, 9.78, 33.36], [2.35, 10.07, 31.26], [0.48, 11.71, 31.3], [1.71, 1.72, 51.91], [0.45, 3.77, 52.58], [4.98, 3.76, 50.3], [3.51, 1.72, 50.18], [2.1, 1.72, 48.06], [0.62, 3.76, 48.12], [4.99, 3.76, 45.98], [3.52, 1.72, 45.98], [2.12, 1.72, 43.85], [0.66, 3.76, 43.85], [4.99, 3.76, 41.73], [3.52, 1.72, 41.73], [2.12, 1.72, 39.61], [0.66, 3.76, 39.61], [4.99, 3.76, 37.49], [3.52, 1.72, 37.49], [2.17, 1.73, 35.32], [0.68, 3.75, 35.4], [4.82, 3.79, 33.43], [3.4, 1.71, 33.06], [1.28, 1.77, 31.2], [0.73, 4.17, 31.53], [1.71, 5.81, 51.91], [0.45, 7.85, 52.58], [4.98, 7.85, 50.3], [3.51, 5.81, 50.18], [2.1, 5.81, 48.06], [0.62, 7.85, 48.12], [4.99, 7.85, 45.98], [3.52, 5.81, 45.98], [2.12, 5.8, 43.85], [0.66, 7.85, 43.85], [4.99, 7.85, 41.73], [3.52, 5.81, 41.73], [2.12, 5.8, 39.61], [0.66, 7.85, 39.61], [4.99, 7.85, 37.49], [3.52, 5.81, 37.49], [2.11, 5.84, 35.36], [0.63, 7.85, 35.34], [5.21, 7.79, 33.07], [3.54, 5.92, 33.25], [2.73, 5.61, 30.85], [0.89, 7.91, 30.79]], "relaxed_positions_A": [[5.6, 3.88, 8.15], [2.74, 2.25, 8.15], [3.57, 4.13, 7.9], [0.71, 2.0, 7.9], [0.01, 0.99, 9.65], [2.87, 5.14, 9.66], [3.57, 1.03, 9.7], [0.71, 5.1, 9.7], [0.0, 4.08, 11.49], [2.87, 2.05, 11.49], [3.56, 4.1, 11.46], [0.7, 2.03, 11.45], [0.01, 1.02, 13.23], [2.87, 5.11, 13.23], [3.57, 1.02, 13.23], [0.7, 5.11, 13.23], [0.01, 4.09, 15.0], [2.87, 2.04, 15.0], [3.57, 4.09, 15.0], [0.7, 2.04, 15.0], [0.01, 1.02, 16.77], [2.87, 5.11, 16.77], [3.57, 1.02, 16.77], [0.7, 5.11, 16.77], [0.01, 4.09, 18.54], [2.87, 2.04, 18.54], [3.57, 4.09, 18.54], [0.7, 2.04, 18.54], [0.01, 1.02, 20.31], [2.87, 5.11, 20.31], [3.57, 1.02, 20.31], [0.7, 5.11, 20.31], [0.01, 4.09, 22.09], [2.87, 2.04, 22.09], [3.57, 4.09, 22.09], [0.7, 2.04, 22.09], [0.01, 1.02, 23.86], [2.87, 5.11, 23.86], [3.57, 1.02, 23.86], [0.7, 5.11, 23.86], [0.02, 4.1, 25.64], [2.87, 2.02, 25.58], [3.57, 4.06, 25.63], [0.7, 2.05, 25.62], [0.03, 1.0, 27.39], [2.9, 5.2, 27.34], [3.58, 0.93, 27.36], [0.73, 5.16, 27.42], [5.7, 4.14, 29.18], [2.9, 2.33, 28.76], [3.56, 4.26, 29.19], [0.82, 2.12, 29.01], [5.6, 10.01, 8.15], [2.74, 8.38, 8.15], [3.57, 10.26, 7.9], [0.71, 8.13, 7.9], [0.01, 7.13, 9.65], [2.87, 11.27, 9.66], [3.57, 7.16, 9.7], [0.71, 11.23, 9.7], [0.0, 10.21, 11.49], [2.87, 8.19, 11.49], [3.56, 10.23, 11.46], [0.7, 8.16, 11.45], [0.01, 7.15, 13.23], [2.87, 11.24, 13.23], [3.57, 7.15, 13.23], [0.7, 11.24, 13.23], [0.01, 10.22, 15.0], [2.87, 8.18, 15.0], [3.57, 10.22, 15.0], [0.7, 8.18, 15.0], [0.01, 7.15, 16.77], [2.87, 11.24, 16.77], [3.57, 7.15, 16.77], [0.7, 11.24, 16.77], [0.01, 10.22, 18.54], [2.87, 8.18, 18.54], [3.57, 10.22, 18.54], [0.7, 8.18, 18.54], [0.01, 7.15, 20.31], [2.87, 11.24, 20.31], [3.57, 7.15, 20.31], [0.7, 11.24, 20.31], [0.01, 10.22, 22.09], [2.87, 8.18, 22.09], [3.57, 10.22, 22.09], [0.7, 8.18, 22.09], [0.01, 7.15, 23.86], [2.87, 11.24, 23.86], [3.57, 7.15, 23.86], [0.7, 11.24, 23.86], [5.69, 10.24, 25.62], [2.88, 8.23, 25.59], [3.53, 10.27, 25.67], [0.72, 8.21, 25.62], [0.11, 7.2, 27.39], [2.75, 11.16, 27.5], [3.65, 7.17, 27.27], [0.6, 11.2, 27.43], [5.44, 10.45, 29.23], [3.52, 7.89, 29.3], [3.32, 10.07, 29.27], [0.06, 8.26, 29.38], [1.68, 9.93, 51.93], [0.42, 11.97, 52.59], [4.95, 11.97, 50.31], [3.48, 9.93, 50.2], [2.07, 9.93, 48.07], [0.6, 11.97, 48.13], [4.96, 11.97, 45.99], [3.49, 9.92, 45.99], [2.1, 9.92, 43.87], [0.63, 11.97, 43.87], [4.96, 11.97, 41.74], [3.49, 9.92, 41.74], [2.1, 9.92, 39.62], [0.63, 11.97, 39.62], [4.96, 11.97, 37.5], [3.49, 9.92, 37.5], [2.07, 9.88, 35.41], [0.67, 11.99, 35.41], [4.83, 11.97, 33.43], [3.59, 9.81, 33.39], [2.35, 10.01, 31.25], [0.48, 11.68, 31.3], [1.68, 1.75, 51.93], [0.42, 3.8, 52.59], [4.95, 3.79, 50.31], [3.48, 1.75, 50.2], [2.07, 1.75, 48.07], [0.6, 3.79, 48.13], [4.96, 3.79, 45.99], [3.49, 1.75, 45.99], [2.1, 1.75, 43.87], [0.63, 3.79, 43.87], [4.96, 3.79, 41.74], [3.49, 1.75, 41.74], [2.1, 1.75, 39.62], [0.63, 3.79, 39.62], [4.96, 3.79, 37.5], [3.49, 1.75, 37.5], [2.16, 1.75, 35.31], [0.64, 3.77, 35.41], [4.8, 3.84, 33.43], [3.37, 1.74, 33.02], [1.22, 1.77, 31.22], [0.76, 4.19, 31.55], [1.68, 5.84, 51.93], [0.42, 7.88, 52.59], [4.95, 7.88, 50.31], [3.48, 5.84, 50.2], [2.07, 5.84, 48.07], [0.6, 7.88, 48.13], [4.96, 7.88, 45.99], [3.49, 5.84, 45.99], [2.1, 5.84, 43.87], [0.63, 7.88, 43.87], [4.96, 7.88, 41.74], [3.49, 5.84, 41.74], [2.1, 5.84, 39.62], [0.63, 7.88, 39.62], [4.96, 7.88, 37.5], [3.49, 5.84, 37.5], [2.08, 5.86, 35.37], [0.6, 7.87, 35.36], [5.2, 7.86, 33.07], [3.52, 5.98, 33.28], [2.76, 5.65, 30.86], [0.89, 7.85, 30.84]], "largest_force_eV_per_A": 0.041}, "notes_on_the_results": {"warnings": ["r²SCAN all but closes InN's gap, so its edges are less sure.", "In r²SCAN's narrower gaps the two crystals' bands overlap, so charge that passes between them may make the offsets too small."]}, "run_times": ["structure search with the learned potential PET-MAD and D3 (170 atoms): 237 s on 16 vCPUs (AMD EPYC).", "r²SCAN+rVV10 potentials and edges of a bulk crystal in our DFT code, 2 runs (2 to 4 atoms): 4 to 13 s each on 16 vCPUs (AMD EPYC, Intel Xeon).", "HSE06 band edges of a bulk crystal in our DFT code, 2 runs (2 to 4 atoms): 6 to 19 s each on 16 vCPUs (AMD EPYC, Intel Xeon).", "r²SCAN+rVV10 relaxation of a slab in our DFT code, 3 runs (66 to 170 atoms): 59 to 504 s each on 16 vCPUs (AMD EPYC).", "r²SCAN+rVV10 single point of a slab in our DFT code, 3 runs (66 to 170 atoms): 25 to 185 s each on 16 vCPUs (AMD EPYC)."]}